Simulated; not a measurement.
{"series": "Adsorption of the compounds MCl4 on fluorinated bixbyite In₂O₃(111), with 10.1 F per nm²", "what_changes": "the central atom M", "about": "These values are gathered from the members' own records, and the series may have further members that aren't given here. A pair of members is compared in the methods that have both. The methods disagree on it if two put it in opposite orders, each by more than any stated margin, and it's otherwise too close to tell if one is within that margin. Signs are counted likewise. A percentage is null where the mean size is within the margin. Agreement between methods doesn't show that they're right.", "quantities": [{"quantity": "adsorption energy, in eV", "methods_and_checks": ["Plane-wave PAW DFT, with one adsorbate in a periodic slab's cell. A learned potential proposed the poses, r²SCAN+rVV10 relaxed the best, and the other functionals took its lowest structure, which they relaxed again on metals and left as it was elsewhere, so another form may be lower in them. Each value is for the lowest structure found in which the adsorbate stays whole, counted from the clean slab and the free adsorbate, and is negative for binding. A member that reacted in every start, or in effect in its lowest structure, is missing. Reactions weren't searched for and no barrier was calculated, so a member with no remark on a lower product may be only metastable too. Members can also differ in their cell, as each one's coverage shows, and unlike surfaces in their slab's thickness and in how fully they're ended."], "members": [{"member": "SiCl4", "note": "0.6 per nm²; Si bonded to the surface's F at 1.69 Å, with 1 In–F bond of the slab opened; the search also met a lower product of a reaction, at -2.25 eV in r²SCAN+rVV10; its class is unchecked against measurements", "r²SCAN+rVV10": -0.72, "rev-vdW-DF2": -0.4, "RPBE-D3": -0.09, "HSE06-D3": -0.72, "ωB97M-V": -0.76}, {"member": "TiCl4", "note": "0.6 per nm²; Ti bonded to the surface's F at 1.84 Å, with 1 In–F bond of the slab opened; the search also met a lower product of a reaction, at -1.98 eV in r²SCAN+rVV10; its class is unchecked against measurements; its own record has a doubt", "r²SCAN+rVV10": -1.95, "rev-vdW-DF2": -1.44, "RPBE-D3": -1.12, "HSE06-D3": -1.95, "ωB97M-V": -1.97}, {"member": "ZrCl4", "note": "0.6 per nm²; Zr bonded to the surface's F at 2.05 Å, with 2 In–F bonds of the slab opened; its class is unchecked against measurements", "r²SCAN+rVV10": -2.52, "rev-vdW-DF2": -1.89, "RPBE-D3": -1.41, "HSE06-D3": -2.65, "ωB97M-V": -2.63}, {"member": "HfCl4", "note": "0.6 per nm²; Hf bonded to the surface's F at 2.04 Å, with 2 In–F bonds of the slab opened; its class is unchecked against measurements", "r²SCAN+rVV10": -2.53, "rev-vdW-DF2": -1.87, "RPBE-D3": -1.35, "HSE06-D3": -2.65, "ωB97M-V": -2.62}], "agreement": {"margin": 0.05, "all methods": {"on_each_member's_sign": {"agree": 4, "disagree": 0}, "on_each_pair's_order": {"agree": 5, "disagree": 0, "too_close_to_tell": 1}}, "rev-vdW-DF2 against r²SCAN+rVV10": {"on_each_member's_sign": {"agree": 4, "disagree": 0}, "on_each_pair's_order": {"agree": 5, "disagree": 0, "too_close_to_tell": 1}, "mean_difference": 0.53, "mean_absolute_difference_as_percent_of_the_mean_size": 27.5, "mean_absolute_difference_in_changes_between_members_as_percent_of_their_mean_size": 19.0}, "RPBE-D3 against r²SCAN+rVV10": {"on_each_member's_sign": {"agree": 4, "disagree": 0}, "on_each_pair's_order": {"agree": 5, "disagree": 0, "too_close_to_tell": 1}, "mean_difference": 0.937, "mean_absolute_difference_as_percent_of_the_mean_size": 48.6, "mean_absolute_difference_in_changes_between_members_as_percent_of_their_mean_size": 32.2}, "HSE06-D3 against r²SCAN+rVV10": {"on_each_member's_sign": {"agree": 4, "disagree": 0}, "on_each_pair's_order": {"agree": 5, "disagree": 0, "too_close_to_tell": 1}, "mean_difference": -0.0625, "mean_absolute_difference_as_percent_of_the_mean_size": 3.2, "mean_absolute_difference_in_changes_between_members_as_percent_of_their_mean_size": 8.5}, "ωB97M-V against r²SCAN+rVV10": {"on_each_member's_sign": {"agree": 4, "disagree": 0}, "on_each_pair's_order": {"agree": 5, "disagree": 0, "too_close_to_tell": 1}, "mean_difference": -0.065, "mean_absolute_difference_as_percent_of_the_mean_size": 3.4, "mean_absolute_difference_in_changes_between_members_as_percent_of_their_mean_size": 5.3}}}]}